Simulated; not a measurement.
{"formula": "Sc2Cr2C3", "space_group": "C2/m", "property": "Bader charges", "method": {"name": "r²SCAN, with Bader's analysis of the density", "program": "our DFT code", "known_error": "In our tests on over 100 crystals, our DFT code's and VASP's mean charges of an element differed by 0.01 e in the median, and by about 0.3 e at most, in perchlorates, where our DFT code's match a calculation with all the electrons."}, "notes": ["Sites are numbered by element in the order of the structure's list, and are given only where an element's atoms differ by 0.05 e or more.", "A Bader charge is not an oxidation state: in a salt it's usually smaller, and in an alloy it also counts how the atoms share the space.", "Our own script averages the atoms' charges, and gives any maximum of the density on a bond between two like atoms of a non-metal or metalloid to those atoms.", "Electrons between the atoms, as in an electride, count as an atom's unless the density has a maximum there."], "caution": "The crystal's structure or ground state is in some doubt; see the notes after the results.", "structure": {"cell": {"a": 10.764, "b": 3.131, "c": 5.323, "beta": 112.31}, "sites": [["Sc", "4i", 0.3882, 0, 0.1652], ["Cr", "4i", 0.1594, 0, 0.324], ["C", "2a", 0, 0, 0], ["C", "4i", 0.244, 0, 0.7275]], "relaxed_in": "r²SCAN", "starting_structure": "a guess, made by putting other elements into another crystal's structure, and relaxing or resizing it with learned potentials"}, "values": {"mean_charges_e": {"Sc": 1.65, "Cr": 0.99, "C": -1.76}, "charges_of_unlike_sites_e": {"C1": -1.8, "C2": -1.74}, "mean_basin_volumes_Å3": {"Sc": 10.3, "Cr": 11.2, "C": 13.3}}, "ground_state": {"method": "r²SCAN", "program": "our DFT code", "energy_above_hull_meV_per_atom": 0, "magnetic_order": "antiferromagnetic"}, "notes_on_the_results": {"notes": ["The remaining notes are on the crystal's structure and ground state.", "DFT often gives a metal weak moments that the real one lacks, so this one's may not be real."]}, "run_times": {"this_property": ["Our DFT code, r²SCAN single point with Bader charges (14 atoms, 576 k-points, spin-polarised): 98 s on 16 vCPUs (AMD EPYC)."]}}